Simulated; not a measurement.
{"material": "Pm-3m TiTc(111) on R-3m YOF(0001)", "family": "metals on semiconductors and insulators", "design": {"substrate": "YOF", "film": "TiTc", "fit": 1}, "method": "One abrupt interface between two stoichiometric slabs in vacuum, at 0 K, with the film strained to the substrate. Indices are on the axes of each space group's standard setting. Each crystal was relaxed beforehand in r²SCAN+rVV10 in VASP. The learned potential PET-MAD ranked its faces and endings, and with D3 chose the arrangement, and but for magnetic metals and some other magnets set the film's thinning and inner displacements and each slab's far face, which DFT holds as they are. r²SCAN+rVV10 in our DFT code (PAW, 480 eV, dipole correction) relaxed up to 6 Å on each side of the interface, and the same atoms of each slab alone, for up to three pairs of endings. The values are those of the pair with the highest work of separation less the cost of its two cuts, which is the potential's less what the bare slabs gain in DFT. Band edges are those of the unstrained bulk crystals in HSE06, plus any spin–orbit shift from r²SCAN in VASP, lined up by the atoms' potentials in each slab's middle, and followed to the interface along any field there.", "check_against_measurements": {"summary": "The barriers were compared with published measurements on 249 pairs, whatever face was measured and with a pair's two barriers related by its measured gap, and were 0.45 eV off for electrons and 0.53 for holes (root mean square), with the largest misses on wide gaps. Their differences between two substrates under one metal beat predicting none, though for electrons only narrowly without the gaps of over 5 eV, but those between two metals on one substrate didn't: they were 0.44 eV off against 0.38, though 70% of those measured at 0.2 eV or more had the right sign. The works were compared with those of 62 pairs, mostly from liquid drops on ceramics or glass and then raised by 28% (the median by which the solid metals' calculated surface energies exceed their liquids' measured surface tensions), and were 0.76 J/m² too high on average, most of all on nitrides, SiC and diamond, and their differences were worse than predicting none (1.04 against 0.54 J/m²). The dipole is unchecked. Where two metals' barriers were calculated to differ by 0.65 eV or more, the measured difference was typically a third of that, so a ranking of metals is the calculation's, and may not hold in real contacts. The 25 electron barriers that were calculated at 0.6 eV or less, with 1.5 eV or more for holes, were 0.5 eV too low on average. About a fifth of the library was added after this comparison: most of its magnets, ordered alloys and semimetals, every crystal of over 24 atoms, and those with Pr, Nd or a noble gas. Eleven electron barriers with those metals, seven of them Cr's, were then 0.77 eV off, or 0.43 without Cr on BN, which was 2.2 eV too low. Three more were stopped unfinished.", "properties": {"electron barrier": {"bar": "missed, with an error in a change of substrate of 0.63 eV, against a bar of 0.40 and 1.31 for predicting no change", "least_change_taken_as_resolved": "0.65 eV"}, "hole barrier": {"bar": "missed, with an error in a change of substrate of 0.80 eV, against a bar of 0.40 and 1.71 for predicting no change", "least_change_taken_as_resolved": "0.8 eV"}}, "failed": {"a barrier's change between two metals on one substrate": "an error of 0.44 eV, against a bar of 0.40 and 0.38 for predicting no change", "work of separation": "an error in a change of 1.04 J/m², against a bar of 0.45 and 0.54 for predicting no change"}}, "known_limit": "Against measurements of liquid metals on crystals with a gap, this method's works of separation did worse than predicting no change. They are those of ideal, clean faces, and can be many times the measured ones, above all on diamond, SiC and nitrides. Our DFT code often warns that a k-mesh, which is shifted off Γ, lacks the crystal's symmetry. For 107 bulk crystals with that warning, the HSE06 gaps were within 0.1 eV of VASP's. Its effect on the slabs is untested.", "warnings": ["Nothing tests how far the two crystals would react in time, or whether this interface could be grown. Other faces, endings or oxygen contents can give very different values."], "substrate": {"formula": "YOF", "space_group": "R-3m", "lattice_lengths_A": [3.786, 3.786, 18.832], "face": "(0001)", "cells_in_the_ending": 1, "outer_planes_before_relaxing": "F, Y at 1.0 Å, O at 1.6 Å", "on_the_relaxed_bare_face": "each element's outermost atom lies at a depth of 0.0 Å for F, 1.1 Å for Y and 1.6 Å for O", "hse06_gap_eV": 6.66, "r2scan_rvv10_gap_without_spin_orbit_coupling_eV": 5.47, "spin_orbit_coupling_included": true, "bare_ionisation_energy_eV": 7.53, "bare_electron_affinity_eV": 0.87}, "film": {"formula": "TiTc", "space_group": "Pm-3m", "lattice_lengths_A": [3.088, 3.088, 3.088], "face": "(111)", "cells_in_the_ending": 1, "outer_planes_before_relaxing": "Tc, Ti at 0.9 Å, Tc at 1.8 Å, Ti at 2.7 Å", "on_the_relaxed_bare_face": "each element's outermost atom lies at a depth of 0.0 Å for Tc and 0.7 Å for Ti", "note": "The lattice lengths are the unstrained crystal's, and the bare levels the strained film's.", "bare_work_function_eV": 4.25}, "fit": "3 cells of TiTc(111) on 4 of YOF(0001), with [11-2] along [1-210], in 49.7 Å² and 114 atoms; the film is strained by +0.1% and +0.1% in the plane and +0.0% along its normal", "values": {"electron_barrier_eV": 2.54, "hole_barrier_eV": 4.12, "work_of_separation_J_per_m2": 0.68, "shortest_distance_across_A": 2.42, "interface_dipole_eV": 0.84}, "standard_errors": {"work_of_separation_J_per_m2": 0.02, "electron_barrier_eV": 0.39, "hole_barrier_eV": 0.39, "interface_dipole_eV": 0.16, "shortest_distance_across_A": 0.14}, "definitions": {"electron_barrier_eV": "The substrate's conduction edge less the Fermi level.", "hole_barrier_eV": "The Fermi level less the substrate's valence edge.", "work_of_separation_J_per_m2": "The energy to part the interface into two relaxed slabs, with the film still strained.", "shortest_distance_across_A": "The shortest distance between an atom of the substrate and one of the film.", "interface_dipole_eV": "How far joining raises the film's levels against the substrate's, from where a common vacuum level puts them.", "standard_errors": "Rough allowances for tied endings, a field in a slab, charge in r²SCAN's bands or a semimetal's gap on the k-mesh. They aren't statistical, and leave out the method's own error."}, "search": ["the learned potential PET-MAD, with D3's dispersion, relaxed 32 placings of 2 pairs of endings, and has a work of separation of 1.08 J/m² for this one", "YOF ends, before relaxing and in one cell of its face, in F, Y at 1.0 Å, O at 1.6 Å", "TiTc ends, before relaxing and in one cell of its face, in Tc, Ti at 0.9 Å, Tc at 1.8 Å, Ti at 2.7 Å"], "other_endings": ["in the same DFT with TiTc ending in Ti, Tc at 0.9 Å, Ti at 1.8 Å, Tc at 2.7 Å, which ranks 0.06 J/m² behind: electron barrier 1.76 eV, hole barrier 4.90 eV, dipole +1.15 eV and work of separation 0.72 J/m², with a bare work function of 3.78 eV for TiTc and Ti–F nearest across (its joined cell's furthest atom, of Ti, moved 0.35 Å)", "another pair of endings ties with the first, in this ranking or in the potential's alone, so its values could have come first"], "bonding": "shortest distance across 2.42 Å (Tc–F, the film's atom first); contacts within 1.17 times their covalent radii and 0.7 Å of both atoms' shortest: none", "structure": {"cell_A": [[7.572, 0.0, 0.0], [-3.786, 6.558, 0.0], [0.0, 0.0, 44.8]], "symbols": "F Y O O Y F F Y O O Y F F Y O O Y F F Y O O Y F F Y O O Y F F Y O O Y F F Y O O Y F F Y O O Y F F Y O O Y F F Y O O Y F F Y O O Y F F Y O O Y F Ti Tc Ti Tc Ti Tc Ti Tc Ti Tc Ti Tc Ti Tc Ti Tc Ti Tc Ti Tc Ti Tc Ti Tc Ti Tc Ti Tc Ti Tc Ti Tc Ti Tc Ti Tc Ti Tc Ti Tc Ti Tc", "substrate_atoms": 72, "positions_from_the_learned_potential_A": [[1.9, 1.1, 7.21], [0.0, 2.19, 8.27], [0.0, 0.0, 8.84], [0.0, 2.19, 10.52], [5.68, 3.28, 11.09], [1.89, 1.09, 12.15], [1.89, 3.28, 13.5], [1.89, 1.09, 14.55], [0.0, 2.19, 15.1], [1.89, 1.09, 16.82], [0.0, 2.19, 17.38], [0.0, 0.0, 18.42], [-0.0, 2.19, 19.82], [5.66, 3.28, 20.81], [1.89, 1.11, 21.41], [1.93, 3.33, 23.13], [1.89, 1.13, 23.62], [-0.0, 2.19, 24.47], [0.0, 4.38, 7.21], [-1.89, 5.46, 8.27], [-1.89, 3.28, 8.84], [-1.89, 5.47, 10.52], [7.57, 0.0, 11.09], [0.0, 4.37, 12.15], [-0.0, 6.56, 13.5], [0.0, 4.37, 14.55], [-1.89, 5.46, 15.1], [-0.0, 4.37, 16.82], [-1.89, 5.46, 17.38], [-1.89, 3.28, 18.42], [-1.89, 5.47, 19.83], [3.79, 6.54, 20.81], [-0.01, 4.36, 21.41], [3.79, 0.0, 23.15], [-0.03, 4.35, 23.62], [-1.83, 5.39, 24.96], [5.68, 1.1, 7.21], [3.79, 2.19, 8.27], [3.79, 0.0, 8.84], [3.79, 2.19, 10.52], [1.89, 3.28, 11.09], [5.68, 1.09, 12.15], [5.68, 3.28, 13.5], [5.68, 1.09, 14.55], [3.79, 2.19, 15.1], [5.68, 1.09, 16.82], [3.79, 2.19, 17.38], [3.79, 0.0, 18.42], [3.79, 2.18, 19.83], [1.9, 3.29, 20.81], [5.69, 1.09, 21.41], [5.62, 3.29, 23.14], [5.71, 1.08, 23.62], [3.68, 2.17, 24.96], [3.79, 4.38, 7.21], [1.89, 5.46, 8.27], [1.89, 3.28, 8.84], [1.89, 5.47, 10.52], [3.79, 0.0, 11.09], [3.79, 4.37, 12.15], [3.79, 6.56, 13.5], [3.79, 4.37, 14.55], [1.89, 5.46, 15.1], [3.79, 4.37, 16.82], [1.89, 5.46, 17.38], [1.89, 3.28, 18.42], [1.88, 5.47, 19.83], [3.79, 0.0, 20.82], [3.78, 4.37, 21.4], [3.81, 6.5, 23.13], [3.78, 4.37, 23.7], [1.93, 5.57, 24.96], [2.53, 6.56, 37.59], [5.06, 2.18, 36.79], [0.01, 2.19, 36.0], [6.31, 0.0, 35.13], [5.05, 2.19, 34.2], [0.0, 2.19, 33.34], [6.31, 0.0, 32.47], [5.05, 2.19, 31.57], [-0.01, 2.19, 30.69], [6.31, 0.01, 29.76], [5.03, 2.19, 28.99], [-0.0, 2.2, 27.82], [2.35, 6.31, 26.99], [5.48, 2.22, 26.62], [2.53, 2.18, 37.59], [1.27, 4.37, 36.79], [3.79, 4.37, 36.0], [2.53, 2.19, 35.13], [1.26, 4.37, 34.2], [3.79, 4.37, 33.34], [2.52, 2.19, 32.47], [1.26, 4.37, 31.57], [3.78, 4.37, 30.68], [2.51, 2.19, 29.77], [1.27, 4.39, 29.0], [3.78, 4.37, 27.95], [2.83, 2.16, 26.97], [1.06, 3.98, 26.63], [-1.25, 4.37, 37.59], [-2.51, 6.56, 36.79], [3.79, 0.0, 36.0], [-1.26, 4.37, 35.13], [1.26, 0.0, 34.2], [3.79, 0.0, 33.34], [-1.26, 4.37, 32.47], [1.26, 0.0, 31.57], [3.78, 0.0, 30.69], [-1.27, 4.36, 29.76], [-2.53, 6.55, 28.99], [3.78, 0.0, 28.01], [-1.41, 4.66, 26.97], [1.02, 0.37, 26.62]], "relaxed_positions_A": [[1.9, 1.1, 7.21], [0.0, 2.19, 8.27], [0.0, 0.0, 8.84], [0.0, 2.19, 10.52], [5.68, 3.28, 11.09], [1.89, 1.09, 12.15], [1.89, 3.28, 13.5], [1.89, 1.09, 14.55], [0.0, 2.19, 15.1], [1.89, 1.09, 16.82], [0.0, 2.19, 17.38], [0.0, 0.0, 18.42], [0.0, 2.19, 19.78], [5.67, 3.28, 20.83], [1.89, 1.1, 21.39], [1.94, 3.32, 23.09], [1.89, 1.12, 23.64], [0.0, 2.19, 24.36], [0.0, 4.38, 7.21], [-1.89, 5.46, 8.27], [-1.89, 3.28, 8.84], [-1.89, 5.47, 10.52], [7.57, 0.0, 11.09], [0.0, 4.37, 12.15], [0.0, 6.56, 13.5], [0.0, 4.37, 14.55], [-1.89, 5.46, 15.1], [0.0, 4.37, 16.82], [-1.89, 5.46, 17.38], [-1.89, 3.28, 18.42], [-1.88, 5.47, 19.78], [3.79, 6.55, 20.82], [-0.01, 4.36, 21.39], [3.79, 0.0, 23.1], [-0.02, 4.36, 23.64], [-1.88, 5.44, 24.83], [5.68, 1.1, 7.21], [3.79, 2.19, 8.27], [3.79, 0.0, 8.84], [3.79, 2.19, 10.52], [1.89, 3.28, 11.09], [5.68, 1.09, 12.15], [5.68, 3.28, 13.5], [5.68, 1.09, 14.55], [3.79, 2.19, 15.1], [5.68, 1.09, 16.82], [3.79, 2.19, 17.38], [3.79, 0.0, 18.42], [3.79, 2.17, 19.78], [1.9, 3.29, 20.83], [5.69, 1.09, 21.39], [5.62, 3.3, 23.09], [5.7, 1.08, 23.64], [3.75, 2.19, 24.85], [3.79, 4.38, 7.21], [1.89, 5.46, 8.27], [1.89, 3.28, 8.84], [1.89, 5.47, 10.52], [3.79, 0.0, 11.09], [3.79, 4.37, 12.15], [3.79, 6.56, 13.5], [3.79, 4.37, 14.55], [1.89, 5.46, 15.1], [3.79, 4.37, 16.82], [1.89, 5.46, 17.38], [1.89, 3.28, 18.42], [1.88, 5.47, 19.78], [3.79, 0.0, 20.84], [3.79, 4.37, 21.36], [3.8, 6.49, 23.09], [3.79, 4.37, 23.68], [1.91, 5.48, 24.84], [2.54, 6.56, 37.7], [5.07, 2.19, 36.9], [0.02, 2.19, 36.1], [6.32, 0.0, 35.24], [5.06, 2.19, 34.31], [0.01, 2.19, 33.45], [6.32, 0.0, 32.57], [5.06, 2.19, 31.68], [0.01, 2.19, 30.78], [6.32, -0.0, 29.89], [5.07, 2.18, 29.07], [0.01, 2.18, 27.82], [2.42, 6.39, 27.26], [5.37, 2.17, 26.66], [2.54, 2.18, 37.7], [1.28, 4.37, 36.9], [3.8, 4.38, 36.1], [2.54, 2.19, 35.24], [1.27, 4.38, 34.31], [3.8, 4.37, 33.45], [2.53, 2.19, 32.57], [1.27, 4.37, 31.68], [3.79, 4.37, 30.81], [2.53, 2.19, 29.89], [1.26, 4.35, 29.07], [3.79, 4.37, 28.09], [2.73, 2.18, 27.25], [1.1, 4.11, 26.66], [-1.24, 4.37, 37.7], [-2.5, 6.56, 36.9], [3.8, 0.0, 36.1], [-1.25, 4.38, 35.24], [1.27, 0.0, 34.31], [3.8, 0.0, 33.45], [-1.25, 4.37, 32.57], [1.27, 0.0, 31.68], [3.8, 0.0, 30.82], [-1.26, 4.37, 29.89], [-2.52, 6.57, 29.07], [3.79, -0.0, 28.1], [-1.34, 4.54, 27.26], [1.12, 0.27, 26.66]], "largest_force_eV_per_A": 0.061}, "run_times": ["structure search with the learned potential PET-MAD and D3 (114 atoms): 238 s on 16 vCPUs (AMD EPYC).", "r²SCAN+rVV10 potentials and edges of a bulk crystal in our DFT code (6 atoms): 11 s on 16 vCPUs (AMD EPYC).", "HSE06 band edges of a bulk crystal in our DFT code (6 atoms): 9 s on 16 vCPUs (AMD EPYC).", "r²SCAN+rVV10 relaxation of a slab in our DFT code, 5 runs (42 to 114 atoms): 42 to 1,206 s each on 16 vCPUs (AMD EPYC, Intel Xeon).", "r²SCAN+rVV10 single point of a slab in our DFT code, 2 runs (114 atoms): 205 to 263 s each on 60 vCPUs (Intel Xeon).", "r²SCAN+rVV10 single point of a slab in our DFT code, 3 runs (42 to 72 atoms): 68 to 227 s each on 16 vCPUs (AMD EPYC, Intel Xeon)."]}